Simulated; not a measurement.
{"property": "energy of slip along a plane", "host": "CdTe", "host_structure": "zinc-blende", "slip": "slip by 1/2[1 -1 0] on (1 1 1), in the shuffle set", "condition": "+2% of biaxial strain", "series": ["The slip by 1/2[1 -1 0] on (1 1 1), in the shuffle set in zinc-blende CdTe, by biaxial strain"], "definition": "It's the generalised stacking-fault energy: the excess over the perfect crystal, for each unit of area, as the crystal above a plane slips on that below. Its highest value is the unstable fault energy, and isn't a dislocation's Peierls barrier. On the straight path the atoms and the cell relax only along the normal. Its second half mirrors its first. On the free path they also relax sideways, at right angles to the vector. No atom relaxes along the vector, and the plane keeps its smallest cell, so a lower route may exist. The strain lies in the fault's plane, and the crystal is free along the normal.", "method": "r²SCAN, with plane waves and PAW, in a leaning periodic cell of 12 atoms with no vacuum, and one slip plane in its 22 Å. The learned potential PET-MAD mapped 187 shifts, up to 1.6 Å to either side of the straight path, in the unstrained neutral crystal. Its lowest route gave the free path's starts. The plane waves faded out smoothly about a cutoff of 390 eV, with Gaussian smearing of 0.05 eV, and energies are taken to zero width. It was relaxed on 6×6×1 (generalised) k-points, and its energy is on 10×10×1 (generalised). The DFT code's search for lower electronic states ran on each final structure, and included magnetic ones. HSE06, PBEsol and LDA repeated the highest points as single points on r²SCAN's structures, at 300, 300 and 300 eV. The structures were scaled by 0.990 for PBEsol and 0.977 for LDA, which brings the pure host to that functional's own volume. HSE06 took the coarser mesh, and its energies add r²SCAN's change from that to the finer one. There is no spin–orbit coupling, and no vibration or temperature. Neighbours are listed out to 3.46 Å, or to 1.22 times the nearest one's distance if that is more.", "known_errors": "The energy of slip hasn't been checked against measurements. Cells half as long again moved six curves' tops by 0.3% on average. A search on a wider grid, with about four times the points, found no lower unbroken path for any of 20 curves drawn at random. The effect of strain or of carriers hasn't been checked against measurements.", "geometry_r2SCAN": {"vector_in_the_printed_cells_ang": [2.365, -4.096, 0.0], "its_length_ang": 4.73, "gap_between_the_atomic_planes_ang": 2.846}, "straight_path": {"highest_energy_mJ_per_m2": {"r2SCAN": 518, "HSE06": 541, "PBEsol": 492, "LDA": 523}, "agreement": "The methods agree on the sign. They span 49, or 9% of their mean size.", "its_share_of_the_vector": 0.5, "steepest_slope_r2SCAN_GPa": 3.76, "curve_r2SCAN": {"share_of_the_vector": [0.062, 0.125, 0.188, 0.25, 0.312, 0.375, 0.438, 0.5], "energy_mJ_per_m2": [11.0, 44.4, 101, 181, 283, 392, 482, 518], "restoring_stress_GPa": [0.74, 1.51, 2.31, 3.1, 3.68, 3.58, 2.29, 0.0], "expansion_along_the_normal_ang": [0.0, -0.02, -0.03, -0.05, -0.06, -0.05, -0.04, -0.03], "gap_on_the_mesh_eV": [1.66, 1.62, 1.54, 1.44, 1.32, 1.2, 1.1, 1.06], "shortest_distance_across_the_plane_ang": ["Cd–Te 2.85", "Cd–Te 2.87", "Cd–Te 2.89", "Cd–Te 2.94", "Cd–Te 3.03", "Cd–Te 3.15", "Cd–Te 3.33", "Cd–Te 3.53"]}, "at_the_highest_point_r2SCAN": {"on_the_coarser_mesh_mJ_per_m2": 518, "nearest_inequivalent_atoms": [{"element": "Cd", "height_ang": -5.14, "neighbours_ang": "1 Te at 2.862, 3 Te at 2.867", "bader_charge_e": 0.62}, {"element": "Te", "height_ang": -2.28, "neighbours_ang": "1 Cd at 2.862, 3 Cd at 2.898", "bader_charge_e": -0.58}, {"element": "Cd", "height_ang": -1.31, "neighbours_ang": "3 Te at 2.898, 2 Te at 3.531", "bader_charge_e": 0.69}, {"element": "Te", "height_ang": 1.31, "neighbours_ang": "3 Cd at 2.903, 2 Cd at 3.531", "bader_charge_e": -0.72}, {"element": "Cd", "height_ang": 2.29, "neighbours_ang": "1 Te at 2.846, 3 Te at 2.903", "bader_charge_e": 0.62}, {"element": "Te", "height_ang": 5.14, "neighbours_ang": "1 Cd at 2.846, 3 Cd at 2.864", "bader_charge_e": -0.62}], "cell_ang": [[4.73, 0.0, 0.0], [2.365, 4.096, 0.0], [-1.182, 2.048, 22.331]], "atoms_ang": ["Te 2.365 1.365 1.438", "Cd 4.730 2.731 2.307", "Te 4.730 2.731 5.164", "Cd 2.365 4.096 6.037", "Te 2.365 4.096 8.899", "Cd 2.365 1.365 9.869", "Te 1.182 3.413 12.490", "Cd 3.547 4.779 13.475", "Te 3.547 4.779 16.321", "Cd 3.547 2.048 17.183", "Te 3.547 2.048 20.042", "Cd 1.182 3.413 20.912"]}}, "free_path": {"highest_energy_mJ_per_m2": {"r2SCAN": 436, "HSE06": 473, "PBEsol": 418, "LDA": 441}, "agreement": "The methods agree on the sign. They span 55, or 12% of their mean size.", "its_share_of_the_vector": 0.5, "curve_r2SCAN": {"share_of_the_vector": [0.062, 0.125, 0.188, 0.25, 0.312, 0.375, 0.438, 0.5, 0.562, 0.625, 0.688, 0.75, 0.812, 0.875, 0.938], "energy_mJ_per_m2": [11.0, 43.8, 97.8, 171, 258, 345, 411, 436, 411, 345, 258, 171, 97.8, 43.8, 11.0], "restoring_stress_GPa": [0.74, 1.47, 2.17, 2.76, 3.04, 2.72, 1.6, 0.0, -1.6, -2.72, -3.04, -2.76, -2.17, -1.48, -0.74], "expansion_along_the_normal_ang": [0.0, -0.02, -0.04, -0.08, -0.12, -0.17, -0.22, -0.23, -0.22, -0.17, -0.12, -0.08, -0.04, -0.02, 0.0], "move_to_the_side_ang": [-0.01, -0.06, -0.14, -0.25, -0.4, -0.58, -0.75, -0.84, -0.75, -0.58, -0.4, -0.25, -0.14, -0.06, -0.01], "gap_on_the_mesh_eV": [1.66, 1.62, 1.56, 1.48, 1.4, 1.33, 1.3, 1.3, 1.3, 1.33, 1.4, 1.48, 1.56, 1.62, 1.66], "shortest_distance_across_the_plane_ang": ["Cd–Te 2.85", "Cd–Te 2.87", "Cd–Te 2.89", "Cd–Te 2.94", "Cd–Te 3.01", "Cd–Te 3.12", "Cd–Te 3.28", "Cd–Te 3.48", "Cd–Te 3.28", "Cd–Te 3.12", "Cd–Te 3.01", "Cd–Te 2.94", "Cd–Te 2.89", "Cd–Te 2.87", "Cd–Te 2.85"]}, "at_the_highest_point_r2SCAN": {"on_the_coarser_mesh_mJ_per_m2": 436, "nearest_inequivalent_atoms": [{"element": "Cd", "height_ang": -5.01, "neighbours_ang": "1 Te at 2.858, 2 Te at 2.864, 1 Te at 2.874", "bader_charge_e": 0.62}, {"element": "Te", "height_ang": -2.15, "neighbours_ang": "1 Cd at 2.841, 1 Cd at 2.858, 2 Cd at 2.907", "bader_charge_e": -0.58}, {"element": "Cd", "height_ang": -1.22, "neighbours_ang": "1 Te at 2.841, 2 Te at 2.907", "bader_charge_e": 0.7}, {"element": "Te", "height_ang": 1.22, "neighbours_ang": "1 Cd at 2.869, 2 Cd at 2.933, 2 Cd at 3.477", "bader_charge_e": -0.74}, {"element": "Cd", "height_ang": 2.23, "neighbours_ang": "1 Te at 2.844, 1 Te at 2.869, 2 Te at 2.933", "bader_charge_e": 0.62}, {"element": "Te", "height_ang": 5.07, "neighbours_ang": "1 Cd at 2.844, 3 Cd at 2.864", "bader_charge_e": -0.62}], "cell_ang": [[4.73, 0.0, 0.0], [2.365, 4.096, 0.0], [-1.906, 1.63, 22.124]], "atoms_ang": ["Te 2.468 1.425 1.543", "Cd 4.833 2.790 2.414", "Te 4.847 2.799 5.269", "Cd 2.488 4.167 6.144", "Te 2.385 4.108 8.999", "Cd 2.345 1.354 9.931", "Te 0.514 3.027 12.368", "Cd 2.839 4.370 13.377", "Te 2.931 4.423 16.219", "Cd 2.932 1.693 17.085", "Te 2.928 1.691 19.941", "Cd 0.563 3.056 20.813"]}}, "perfect_crystal_r2SCAN": {"space_group": "F-43m (216)", "unstrained_cell_to_which_the_indices_refer": {"a_ang": 6.558, "b_ang": 6.558, "c_ang": 6.558, "alpha": 90.0, "beta": 90.0, "gamma": 90.0}, "bulk_modulus_at_fixed_shape_and_sites_GPa": 40, "unstrained_gap_eV": 1.17, "stress_xx_yy_zz_GPa_tension_positive": [1.4, 1.4, 0.0], "atoms": [{"element": "Te", "neighbours_ang": "1 Cd at 2.846, 3 Cd at 2.869", "bader_charge_e": -0.63}, {"element": "Cd", "neighbours_ang": "1 Te at 2.846, 3 Te at 2.869", "bader_charge_e": 0.63}]}, "run_times": ["r²SCAN relaxation of the perfect crystal, in the DFT code (2 atoms): 9 s on 8 vCPUs (AMD EPYC).", "a search of paths of slip on the learned potential PET-MAD (6 atoms): 25 s on 16 vCPUs (AMD EPYC).", "r²SCAN single points of the perfect crystal, in the DFT code (12 atoms): 88 s on 8 vCPUs (Intel Xeon).", "r²SCAN relaxations and single points along a slip, in the DFT code, 3 runs (12 atoms): 112 to 928 s each on 16 vCPUs (AMD EPYC, Intel Xeon).", "HSE06 single points on r²SCAN's structures, in the DFT code (12 atoms): 250 s on 16 vCPUs (Intel Xeon).", "PBEsol search for the perfect crystal's volume, in the DFT code (2 atoms): 4 s on 8 vCPUs (AMD EPYC).", "PBEsol single points on r²SCAN's structures, in the DFT code (12 atoms): 77 s on 16 vCPUs (Intel Xeon 6975P-C).", "LDA search for the perfect crystal's volume, in the DFT code (2 atoms): 3 s on 8 vCPUs (AMD EPYC).", "LDA single points on r²SCAN's structures, in the DFT code (12 atoms): 41 s on 16 vCPUs (AMD EPYC 9R45)."]}